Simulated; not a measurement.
{"formula": "CrCmOTe2", "space_group": "C2/m", "property": "altermagnetism and spin splitting", "method": {"name": "r²SCAN", "program": "dft", "known_error": "Its classing of a given order agreed with a second analysis for all 137 antiferromagnets in our tests, so it is as sure as the calculated order and structure."}, "notes": ["The values leave out spin–orbit coupling.", "The remaining notes are on the crystal's structure and ground state.", "Nearly all the compounds of Cm from which the hull is built are copies of like elements' compounds, so a missing competing phase is likelier than usual.", "r²SCAN can give a metal moments that are too large, or that the real one lacks, and can choose the wrong order."], "values": {"is_altermagnet": false, "largest_spin_moment_within_a_sphere_μB": 6.39}, "structure": {"cell": {"a": 12.052, "b": 4.044, "c": 8.942, "beta": 92.52}, "sites": [["Cr", "2a", 0, 0, 0], ["Cr", "2d", 0, 0.5, 0.5], ["Cm", "4i", 0.2183, 0, 0.3317], ["O", "4i", 0.3344, 0, 0.5503], ["Te", "4i", 0.0541, 0, 0.7048], ["Te", "4i", 0.3547, 0, 0.9571]], "relaxed_in": "r²SCAN", "starting_structure": "a guess, made by putting other elements into another crystal's structure, with its cell estimated from like compounds, by learned potentials and a fit to DFT's volumes"}, "ground_state": {"method": "r²SCAN", "program": "dft", "energy_above_hull_meV_per_atom": 78, "magnetic_order": "antiferromagnetic"}, "notes_on_the_results": {"notes": ["In the calculated order, spins are parallel out to 3.65 Å, and opposed in all of the Cm–Cm pairs at 3.68 Å and in all of the Cm–Cr2 pairs at 3.69 Å. An element's sites are numbered as they come in the structure. The real crystal's pattern can be another.", "It isn't an altermagnet, since a translation takes one spin's atoms to the other's, which makes the two spins' bands the same at every k-point. None of the orders that were searched is one."]}}